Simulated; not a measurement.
{"material": "P-3m1 Li₂CeP₂(10-11) on F-43m AlP(100)", "family": "junctions of semiconductors and insulators", "design": {"substrate": "AlP", "film": "Li2CeP2", "fit": 1}, "method": "One abrupt interface between two stoichiometric slabs in vacuum, at 0 K, with the film strained to the substrate. Indices are on the axes of each space group's standard setting. Each crystal was relaxed beforehand in r²SCAN+rVV10 in VASP. The learned potential PET-MAD ranked its faces and endings, and with D3 chose the arrangement, and but for magnetic metals and some other magnets set the film's thinning and inner displacements and each slab's far face, which DFT holds as they are. r²SCAN+rVV10 in our DFT code (PAW, 480 eV, dipole correction) relaxed up to 6 Å on each side of the interface, and the same atoms of each slab alone, for up to three pairs of endings. The values are those of the pair with the highest work of separation less the cost of its two cuts, which is the potential's less what the bare slabs gain in DFT. Band edges are those of the unstrained bulk crystals in HSE06, plus any spin–orbit shift from r²SCAN in VASP, lined up by the atoms' potentials in each slab's middle, and followed to the interface along any field there.", "check_against_measurements": {"summary": "The valence offsets were compared with published measurements on 103 pairs, whatever face was measured, and the conduction offsets on 40, many of them derived from measured gaps. They were 0.91 and 0.93 eV off (root mean square). Half of the valence offsets were within 0.38 eV, but 19 missed by over 1 eV, and the worst by 3.9 eV. Sorted afterwards, those with a face that is said to be made neutral by a partly filled plane, or with a warning of a field, did no better than predicting no change, and those with a gap of over 6 eV were about 1.2 eV off. The work and the dipole are unchecked. About a fifth of the library was added after this comparison: most of its magnets, ordered alloys and semimetals, every crystal of over 24 atoms, and those with Pr, Nd or a noble gas.", "properties": {"valence offset": {"bar": "missed, with a mean error in a change of 0.92 eV, against a bar of 0.35 and 1.76 for predicting no change", "least_change_taken_as_resolved": "0.95 eV"}, "conduction offset": {"bar": "missed, with a mean error in a change of 0.70 eV, against a bar of 0.35 and 1.42 for predicting no change", "least_change_taken_as_resolved": "0.95 eV"}}}, "known_limit": "Our DFT code often warns that a k-mesh, which is shifted off Γ, lacks the crystal's symmetry. For 107 bulk crystals with that warning, the HSE06 gaps were within 0.1 eV of VASP's. Its effect on the slabs is untested.", "warnings": ["Nothing tests how far the two crystals would react in time, or whether this interface could be grown. Other faces, endings or oxygen contents can give very different values."], "caution": "Some of these results are doubtful; see the notes after them.", "substrate": {"formula": "AlP", "space_group": "F-43m", "lattice_lengths_A": [5.464, 5.464, 5.464], "face": "(100)", "cells_in_the_ending": 2, "outer_planes_before_relaxing": "Al, P₂ at 1.4 Å, Al₂ at 2.7 Å", "on_the_relaxed_bare_face": "each element's outermost atom lies at a depth of 0.0 Å for Al and 0.0 Å for P", "hse06_gap_eV": 2.27, "r2scan_rvv10_gap_without_spin_orbit_coupling_eV": 1.86, "spin_orbit_coupling_included": false, "bare_ionisation_energy_eV": 6.12, "bare_electron_affinity_eV": 3.85}, "film": {"formula": "Li2CeP2", "space_group": "P-3m1", "lattice_lengths_A": [4.139, 4.139, 6.629], "face": "(10-11)", "cells_in_the_ending": 1, "outer_planes_before_relaxing": "Li, P at 0.6 Å, Ce at 0.9 Å, P at 1.2 Å", "on_the_relaxed_bare_face": "each element's outermost atom lies at a depth of 0.0 Å for Li, 0.5 Å for P and 0.9 Å for Ce", "note": "The lattice lengths are the unstrained crystal's, and the bare levels the strained film's.", "hse06_gap_eV": 1.44, "r2scan_rvv10_gap_without_spin_orbit_coupling_eV": 0.93, "spin_orbit_coupling_included": true, "bare_ionisation_energy_eV": 4.46, "bare_electron_affinity_eV": 3.02}, "fit": "3 cells of Li₂CeP₂(10-11) on 6 of AlP(100), with [2-1-1-3] along [01-1], in 89.6 Å² and 189 atoms; the film is strained by +0.6% and −4.9% in the plane and +1.2% along its normal", "values": {"valence_offset_eV": 0.14, "conduction_offset_eV": -0.69, "work_of_separation_J_per_m2": 1.19, "shortest_distance_across_A": 2.31, "interface_dipole_eV": -1.52, "alignment": "between types I and II, as the two valence edges are nearly level"}, "standard_errors": {}, "definitions": {"valence_offset_eV": "The film's valence edge less the substrate's.", "conduction_offset_eV": "The film's conduction edge less the substrate's.", "work_of_separation_J_per_m2": "The energy to part the interface into two relaxed slabs, with the film still strained.", "shortest_distance_across_A": "The shortest distance between an atom of the substrate and one of the film.", "interface_dipole_eV": "How far joining raises the film's levels against the substrate's, from where a common vacuum level puts them."}, "search": ["the learned potential PET-MAD, with D3's dispersion, relaxed 32 placings of 2 pairs of endings, and has a work of separation of 1.27 J/m² for this one", "AlP(100) is made neutral by a partly filled outer plane, and ends, before relaxing and in 2 cells of its face, in Al, P₂ at 1.4 Å, Al₂ at 2.7 Å", "Li₂CeP₂ ends, before relaxing and in one cell of its face, in Li, P at 0.6 Å, Ce at 0.9 Å, P at 1.2 Å"], "other_endings": ["in the same DFT with AlP ending in P, Al₂ at 1.4 Å, P₂ at 2.7 Å, which ranks 0.32 J/m² behind: valence offset +0.77 eV, conduction offset −0.06 eV, dipole −2.15 eV and work of separation 1.18 J/m², with a bare ionisation energy of 7.38 eV for AlP and P–P nearest across (its joined cell's furthest atom, of P, moved 1.24 Å; less sure, for next to no gap in the joined cell, states deep in a bare slab's gap and a rearranged joined cell)"], "bonding": "shortest distance across 2.31 Å (P–Al, the film's atom first); contacts within 1.17 times their covalent radii and 0.7 Å of both atoms' shortest: P–Al 3.3 per nm² at 2.31–2.38 Å, Li–P 3.3 per nm² at 2.40–2.66 Å, Li–Al 1.1 per nm² at 2.86 Å, Ce–P 3.3 per nm² at 3.01–3.27 Å", "structure": {"cell_A": [[0.0, 7.727, 0.0], [-11.59, -3.863, 0.0], [0.0, 0.0, 53.76]], "symbols": "Al P P Al Al P P Al Al P P Al Al P P Al Al P P Al Al P P Al Al P P Al Al P P Al Al P P Al Al P P Al Al P P Al Al P P Al Al P P Al Al P P Al Al P P Al Al P P Al Al P P Al Al P P Al Al P P Al Al P P Al Al P P Al Li P Ce P Li Li P Ce P Li Li P Ce P Li Li P Ce P Li Li P Ce P Li Li P Ce P Li Li P Ce P Li Li P Ce P Li Li P Ce P Li Li P Ce P Li Li P Ce P Li Li P Ce P Li Li P Ce P Li Li P Ce P Li Li P Ce P Li Li P Ce P Li Li P Ce P Li Li P Ce P Li Li P Ce P Li Li P Ce P Li Li P Ce P Li", "substrate_atoms": 84, "positions_from_the_learned_potential_A": [[-5.79, 1.93, 7.17], [-9.66, 3.62, 7.15], [-5.79, 4.12, 7.15], [-7.73, 0.0, 8.55], [-7.73, 3.86, 8.56], [-7.74, -1.93, 9.94], [-7.71, 1.93, 9.95], [-9.66, -1.93, 11.32], [-9.66, 1.93, 11.3], [-9.66, 3.86, 12.67], [-5.8, 3.86, 12.67], [0.0, 0.0, 14.04], [-7.73, 3.86, 14.04], [-7.73, -1.93, 15.41], [-7.73, 1.93, 15.41], [-5.8, 1.93, 16.77], [-9.66, 1.93, 16.77], [-9.66, 3.86, 18.14], [-5.8, 3.86, 18.14], [-0.0, 7.72, 19.51], [-7.72, 3.85, 19.5], [-7.72, -1.95, 20.85], [-7.69, 1.94, 20.9], [-9.68, -1.97, 22.19], [-9.63, 1.95, 22.26], [-10.0, 3.88, 23.62], [-5.78, 3.91, 23.78], [-7.95, 3.99, 24.53], [-9.65, -1.93, 7.17], [-1.93, 3.62, 7.15], [-9.66, 0.25, 7.15], [-11.59, 3.86, 8.55], [-0.0, 3.86, 8.56], [-0.02, 5.79, 9.94], [-11.57, -1.93, 9.95], [-1.93, 5.8, 11.32], [-1.93, 1.93, 11.3], [-1.93, 3.86, 12.67], [-9.66, 0.0, 12.67], [-3.86, 3.86, 14.04], [0.0, 3.86, 14.04], [0.0, 5.8, 15.41], [0.0, 1.93, 15.41], [-9.66, -1.93, 16.77], [-1.93, 1.93, 16.77], [-1.93, 3.86, 18.14], [-9.66, 0.0, 18.14], [-3.87, 3.86, 19.5], [-11.58, 0.01, 19.48], [-11.57, 1.91, 20.85], [-0.01, 1.96, 20.82], [-1.95, 5.8, 22.19], [-1.92, 1.97, 22.23], [-2.08, 3.88, 23.63], [-9.43, -0.07, 23.58], [-11.52, 0.42, 24.27], [-1.93, 5.8, 7.17], [-5.79, -0.25, 7.15], [-1.93, 0.25, 7.15], [-3.86, 3.86, 8.55], [-3.86, -0.0, 8.56], [-3.88, 1.93, 9.94], [-3.85, 5.79, 9.95], [-5.79, 1.93, 11.32], [-5.8, 5.79, 11.3], [-5.8, 0.0, 12.67], [-1.93, 0.0, 12.67], [-7.73, 0.0, 14.04], [-3.86, 0.0, 14.04], [-3.86, 1.93, 15.41], [-3.86, 5.8, 15.41], [-1.93, 5.8, 16.77], [-5.8, 5.8, 16.77], [-5.8, 0.0, 18.14], [-1.93, -0.0, 18.14], [-7.72, 0.0, 19.52], [-3.87, 0.01, 19.52], [-3.87, 1.96, 20.88], [-3.9, 5.78, 20.85], [-5.76, 1.95, 22.31], [-5.82, 5.77, 22.26], [-5.82, -0.03, 23.62], [-1.73, 0.02, 23.47], [-3.71, -0.39, 24.47], [-9.52, 0.12, 46.61], [-11.08, 2.11, 46.12], [-8.62, 3.2, 45.7], [-10.0, -2.07, 45.43], [-11.54, -0.05, 44.82], [-11.01, 2.33, 43.54], [-8.7, 3.01, 42.92], [-10.06, -2.24, 42.59], [-11.44, 0.22, 42.25], [-9.12, 0.9, 41.65], [-8.6, 3.28, 40.36], [-10.16, -2.47, 39.76], [-11.54, -0.01, 39.41], [-9.06, 1.17, 39.06], [-10.62, 3.15, 38.46], [-10.09, -2.2, 37.17], [-0.06, 3.64, 36.57], [-9.17, 0.95, 36.22], [-10.55, 3.41, 35.87], [-8.25, 4.1, 35.27], [-11.58, 0.05, 33.98], [-9.28, 0.74, 33.38], [-10.66, 3.2, 33.03], [-8.18, 4.37, 32.68], [-9.75, -1.38, 32.08], [-9.22, 1.01, 30.81], [-10.74, 2.97, 30.17], [-8.26, 4.16, 29.86], [-9.65, -1.14, 29.46], [-11.21, 0.83, 28.92], [-10.66, 3.29, 27.63], [-8.27, 3.83, 26.87], [-9.72, -1.36, 26.56], [-11.2, 1.15, 26.45], [-8.93, 1.56, 25.65], [-1.8, 5.27, 46.61], [-3.35, -0.47, 46.12], [-0.89, 0.62, 45.7], [-2.27, 3.08, 45.43], [-3.81, 5.1, 44.82], [-3.28, -0.24, 43.54], [-0.97, 0.44, 42.92], [-2.34, 2.91, 42.59], [-3.71, 5.37, 42.25], [-1.4, 6.05, 41.65], [-0.87, 0.71, 40.36], [-2.43, 2.68, 39.76], [-3.81, 5.14, 39.41], [-1.33, 6.32, 39.06], [-2.89, 0.57, 38.46], [-2.36, 2.95, 37.17], [-3.93, 4.93, 36.57], [-1.44, 6.1, 36.22], [-2.82, 0.84, 35.87], [-0.52, 1.53, 35.27], [-3.86, 5.2, 33.98], [-1.56, 5.89, 33.38], [-2.94, 0.62, 33.03], [-0.46, 1.8, 32.68], [-2.02, 3.77, 32.08], [-1.47, 6.17, 30.81], [-3.04, 0.41, 30.21], [-0.55, 1.59, 29.85], [-1.92, 4.05, 29.5], [-3.45, 6.02, 28.96], [-3.04, 0.72, 27.64], [-0.62, 1.41, 27.05], [-2.08, 3.76, 26.67], [-3.29, 6.31, 26.48], [-0.92, 7.09, 25.65], [-5.66, -1.17, 46.61], [-7.21, 0.82, 46.12], [-4.75, 1.91, 45.7], [-6.13, 4.37, 45.43], [-7.68, -1.34, 44.82], [-7.15, 1.05, 43.54], [-4.83, 1.72, 42.92], [-6.2, 4.2, 42.59], [-7.58, -1.07, 42.25], [-5.26, -0.39, 41.65], [-4.73, 1.99, 40.36], [-6.29, 3.97, 39.76], [-7.67, -1.29, 39.41], [-5.19, -0.12, 39.06], [-6.76, 1.86, 38.46], [-6.23, 4.24, 37.17], [-7.79, -1.51, 36.57], [-5.31, -0.34, 36.22], [-6.69, 2.13, 35.87], [-4.39, 2.82, 35.27], [-7.72, -1.24, 33.98], [-5.42, -0.55, 33.38], [-6.8, 1.91, 33.03], [-4.32, 3.09, 32.68], [-5.88, 5.06, 32.08], [-5.34, -0.26, 30.82], [-6.92, 1.7, 30.23], [-4.41, 2.89, 29.89], [-5.78, 5.34, 29.51], [-7.35, -0.46, 29.01], [-6.83, 1.94, 27.76], [-4.54, 2.7, 27.13], [-5.8, 5.23, 26.66], [-7.31, -0.17, 26.59], [-5.84, 1.65, 25.36]], "relaxed_positions_A": [[-5.79, 1.93, 7.17], [-9.66, 3.62, 7.15], [-5.79, 4.12, 7.15], [-7.73, 0.0, 8.55], [-7.73, 3.86, 8.56], [-7.74, -1.93, 9.94], [-7.71, 1.93, 9.95], [-9.66, -1.93, 11.32], [-9.66, 1.93, 11.3], [-9.66, 3.86, 12.67], [-5.8, 3.86, 12.67], [0.0, 0.0, 14.04], [-7.73, 3.86, 14.04], [-7.73, -1.93, 15.41], [-7.73, 1.93, 15.41], [-5.8, 1.93, 16.77], [-9.66, 1.93, 16.77], [-9.66, 3.86, 18.14], [-5.8, 3.86, 18.14], [-0.0, 7.73, 19.51], [-7.72, 3.86, 19.5], [-7.73, -1.94, 20.87], [-7.69, 1.95, 20.91], [-9.68, -1.96, 22.2], [-9.63, 1.97, 22.25], [-10.0, 3.9, 23.65], [-5.75, 3.92, 23.81], [-7.94, 3.98, 24.53], [-9.65, -1.93, 7.17], [-1.93, 3.62, 7.15], [-9.66, 0.25, 7.15], [-11.59, 3.86, 8.55], [-0.0, 3.86, 8.56], [-0.02, 5.79, 9.94], [-11.57, -1.93, 9.95], [-1.93, 5.8, 11.32], [-1.93, 1.93, 11.3], [-1.93, 3.86, 12.67], [-9.66, 0.0, 12.67], [-3.86, 3.86, 14.04], [0.0, 3.86, 14.04], [0.0, 5.8, 15.41], [0.0, 1.93, 15.41], [-9.66, -1.93, 16.77], [-1.93, 1.93, 16.77], [-1.93, 3.86, 18.14], [-9.66, 0.0, 18.14], [-3.87, 3.86, 19.49], [-11.58, 0.01, 19.48], [-11.57, 1.92, 20.87], [-0.01, 1.96, 20.84], [-1.95, 5.79, 22.2], [-1.92, 1.96, 22.24], [-2.08, 3.87, 23.66], [-9.42, -0.04, 23.6], [-11.52, 0.45, 24.28], [-1.93, 5.8, 7.17], [-5.79, -0.25, 7.15], [-1.93, 0.25, 7.15], [-3.86, 3.86, 8.55], [-3.86, -0.0, 8.56], [-3.88, 1.93, 9.94], [-3.85, 5.79, 9.95], [-5.79, 1.93, 11.32], [-5.8, 5.79, 11.3], [-5.8, 0.0, 12.67], [-1.93, 0.0, 12.67], [-7.73, 0.0, 14.04], [-3.86, 0.0, 14.04], [-3.86, 1.93, 15.41], [-3.86, 5.8, 15.41], [-1.93, 5.8, 16.77], [-5.8, 5.8, 16.77], [-5.8, 0.0, 18.14], [-1.93, 0.0, 18.14], [-7.72, 0.01, 19.52], [-3.87, 0.01, 19.53], [-3.86, 1.96, 20.89], [-3.9, 5.77, 20.86], [-5.76, 1.94, 22.31], [-5.82, 5.78, 22.26], [-5.83, -0.03, 23.64], [-1.74, -0.0, 23.49], [-3.73, -0.41, 24.48], [-9.53, 0.12, 46.69], [-11.08, 2.11, 46.19], [-8.62, 3.2, 45.77], [-10.0, -2.07, 45.51], [-11.55, -0.05, 44.89], [-11.02, 2.34, 43.61], [-8.7, 3.01, 42.99], [-10.07, -2.23, 42.66], [-11.44, 0.22, 42.32], [-9.13, 0.9, 41.72], [-8.6, 3.28, 40.43], [-10.16, -2.47, 39.83], [-11.54, -0.0, 39.48], [-9.06, 1.17, 39.14], [-10.62, 3.15, 38.53], [-10.1, -2.2, 37.24], [-0.07, 3.64, 36.64], [-9.17, 0.95, 36.29], [-10.56, 3.42, 35.94], [-8.26, 4.11, 35.34], [-11.59, 0.05, 34.05], [-9.29, 0.74, 33.45], [-10.67, 3.2, 33.1], [-8.19, 4.38, 32.75], [-9.75, -1.37, 32.15], [-9.23, 0.99, 30.86], [-10.74, 2.97, 30.24], [-8.27, 4.16, 29.91], [-9.66, -1.16, 29.49], [-11.22, 0.82, 28.96], [-10.67, 3.28, 27.67], [-8.27, 3.83, 26.88], [-9.75, -1.37, 26.58], [-11.22, 1.14, 26.48], [-8.93, 1.55, 25.68], [-1.8, 5.27, 46.69], [-3.35, -0.47, 46.19], [-0.9, 0.62, 45.77], [-2.27, 3.08, 45.51], [-3.82, 5.1, 44.89], [-3.29, -0.24, 43.61], [-0.98, 0.44, 42.99], [-2.34, 2.92, 42.66], [-3.72, 5.37, 42.32], [-1.4, 6.05, 41.72], [-0.87, 0.71, 40.43], [-2.44, 2.69, 39.83], [-3.82, 5.15, 39.48], [-1.33, 6.32, 39.14], [-2.9, 0.57, 38.53], [-2.37, 2.95, 37.24], [-3.93, 4.93, 36.64], [-1.45, 6.11, 36.29], [-2.83, 0.84, 35.94], [-0.53, 1.53, 35.34], [-3.86, 5.2, 34.05], [-1.56, 5.89, 33.45], [-2.94, 0.62, 33.1], [-0.46, 1.8, 32.75], [-2.02, 3.78, 32.15], [-1.48, 6.16, 30.87], [-3.05, 0.41, 30.28], [-0.56, 1.58, 29.9], [-1.94, 4.04, 29.53], [-3.45, 6.02, 29.0], [-3.06, 0.71, 27.69], [-0.64, 1.41, 27.11], [-2.1, 3.75, 26.67], [-3.28, 6.29, 26.51], [-0.9, 7.11, 25.66], [-5.66, -1.17, 46.69], [-7.22, 0.82, 46.19], [-4.76, 1.91, 45.77], [-6.14, 4.37, 45.51], [-7.68, -1.34, 44.89], [-7.15, 1.05, 43.61], [-4.84, 1.73, 42.99], [-6.21, 4.2, 42.66], [-7.58, -1.07, 42.32], [-5.27, -0.39, 41.72], [-4.74, 2.0, 40.43], [-6.3, 3.97, 39.83], [-7.68, -1.29, 39.48], [-5.2, -0.12, 39.14], [-6.76, 1.86, 38.53], [-6.23, 4.24, 37.24], [-7.79, -1.51, 36.64], [-5.31, -0.33, 36.29], [-6.69, 2.13, 35.94], [-4.39, 2.82, 35.34], [-7.73, -1.24, 34.05], [-5.43, -0.55, 33.45], [-6.8, 1.91, 33.1], [-4.32, 3.09, 32.75], [-5.89, 5.06, 32.15], [-5.36, -0.27, 30.88], [-6.93, 1.71, 30.29], [-4.42, 2.89, 29.94], [-5.79, 5.34, 29.55], [-7.37, -0.47, 29.04], [-6.84, 1.92, 27.8], [-4.55, 2.68, 27.18], [-5.8, 5.23, 26.69], [-7.33, -0.22, 26.61], [-5.83, 1.61, 25.39]], "largest_force_eV_per_A": 0.019}, "notes_on_the_results": {"warnings": ["AlP's bare levels, and so the dipole, are those of its partly filled plane, and may be far from a real surface's. So may the line-up, where the crystals hardly bond.", "The joined cell has rearranged, moving an atom of Li in Li₂CeP₂ by 1.4 Å, and another search could end elsewhere.", "Alone, the slab of AlP has rearranged, moving an atom of Al by 1.3 Å. Its bare levels are that slab's, and the work is measured against it."]}, "run_times": ["structure search with the learned potential PET-MAD and D3 (189 atoms): 327 s on 16 vCPUs (Intel Xeon).", "r²SCAN+rVV10 potentials and edges of a bulk crystal in our DFT code (2 atoms): 12 s on 16 vCPUs (AMD EPYC).", "HSE06 band edges of a bulk crystal in our DFT code (2 atoms): 4 s on 16 vCPUs (AMD EPYC).", "r²SCAN+rVV10 potentials and edges of a bulk crystal in our DFT code (5 atoms): 5 s on 16 vCPUs (AMD EPYC).", "HSE06 band edges of a bulk crystal in our DFT code (5 atoms): 21 s on 16 vCPUs (Intel Xeon).", "r²SCAN+rVV10 relaxation of a slab in our DFT code, 3 runs (105 to 189 atoms): 784 to 7,710 s each on 16 vCPUs (Intel Xeon).", "r²SCAN+rVV10 single point of a slab in our DFT code, 3 runs (105 to 189 atoms): 358 to 3,738 s each on 16 vCPUs (AMD EPYC, Intel Xeon).", "r²SCAN+rVV10 relaxation of a slab in our DFT code, 2 runs (84 atoms): 40 to 66 s each on 16 vCPUs (AMD EPYC, Intel Xeon).", "r²SCAN+rVV10 single point of a slab in our DFT code, 2 runs (84 atoms): 23 to 38 s each on 16 vCPUs (AMD EPYC, Intel Xeon)."]}